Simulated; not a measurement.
{"series": "Pairs of F on a site of O with a defect on a site of Al in α-Al2O3, at the charge -2", "what_changes": "the partner", "about": "These values are gathered from the members' own records, and the series may have further members that aren't given here. A pair of members is compared in the methods that have both. The methods disagree on it if two put it in opposite orders, each by more than any stated margin, and it's otherwise too close to tell if one is within that margin. Signs are counted likewise. A percentage is null where the mean size is within the margin. Agreement between methods doesn't show that they're right.", "quantities": [{"quantity": "the relaxation volume with the Fermi level tied to the valence band's edge, in Å³", "methods_and_checks": ["Plane-wave PAW DFT, from supercells' stresses, with each method on its own lattice. Against measurements, and as a share of their mean size, HSE06 missed the volumes of 12 dopants in Si, Ge, GaAs and diamond by 20% on average, the pressure shifts of 16 levels in Si, Ge, GaAs and InP by 19%, and the traceless dipoles of 6 defects in Si and diamond by 26%, with every clear sign right. Most of those levels' shifts are largely the band's own. No other host was checked, and so no oxide or nitride."], "members": [{"member": "Ca on a site of Al", "HSE06": 18.1, "DD-r²SCAN": 17.6, "r²SCAN": 17.9}, {"member": "Mg on a site of Al", "note": "In the search this pair lay above its separated parts at every Fermi level, so it isn't bound, and would last only while they can't move.", "HSE06": 11.5, "DD-r²SCAN": 10.9, "r²SCAN": 11.3, "HSEsol": 10.8}, {"member": "Zn on a site of Al", "HSE06": 12.3, "DD-r²SCAN": 11.5, "r²SCAN": 11.9, "HSEsol": 11.2}, {"member": "a vacancy of Al", "HSE06": 4.8, "DD-r²SCAN": 4.3, "r²SCAN": 4.3, "HSEsol": 4.1}], "agreement": {"margin": 0.7, "all methods": {"on_each_member's_sign": {"agree": 4, "disagree": 0}, "on_each_pair's_order": {"agree": 5, "disagree": 0, "too_close_to_tell": 1}}, "DD-r²SCAN against HSE06": {"on_each_member's_sign": {"agree": 4, "disagree": 0}, "on_each_pair's_order": {"agree": 5, "disagree": 0, "too_close_to_tell": 1}, "mean_difference": -0.6, "mean_absolute_difference_as_percent_of_the_mean_size": 5.1, "mean_absolute_difference_in_changes_between_members_as_percent_of_their_mean_size": 2.5}, "r²SCAN against HSE06": {"on_each_member's_sign": {"agree": 4, "disagree": 0}, "on_each_pair's_order": {"agree": 5, "disagree": 0, "too_close_to_tell": 1}, "mean_difference": -0.325, "mean_absolute_difference_as_percent_of_the_mean_size": 2.8, "mean_absolute_difference_in_changes_between_members_as_percent_of_their_mean_size": 2.7}, "HSEsol against HSE06": {"on_each_member's_sign": {"agree": 3, "disagree": 0}, "on_each_pair's_order": {"agree": 2, "disagree": 0, "too_close_to_tell": 1}, "mean_difference": -0.833, "mean_absolute_difference_as_percent_of_the_mean_size": 8.7, "mean_absolute_difference_in_changes_between_members_as_percent_of_their_mean_size": 5.3}}}]}